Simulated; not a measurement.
{"material": "I4/mmm TiGa₃(112) on Ima2 Ca₂Ga₂O₅(010)", "family": "metals on semiconductors and insulators", "design": {"substrate": "Ca2Ga2O5", "film": "TiGa3", "fit": 1}, "method": "One abrupt interface between two stoichiometric slabs in vacuum, at 0 K, with the film strained to the substrate. Indices are on the axes of each space group's standard setting. Each crystal was relaxed beforehand in r²SCAN+rVV10 in VASP. The learned potential PET-MAD ranked its faces and endings, and with D3 chose the arrangement, and but for magnetic metals and some other magnets set the film's thinning and inner displacements and each slab's far face, which DFT holds as they are. r²SCAN+rVV10 in our DFT code (PAW, 480 eV, dipole correction) relaxed up to 6 Å on each side of the interface, and the same atoms of each slab alone, for up to three pairs of endings. The values are those of the pair with the highest work of separation less the cost of its two cuts, which is the potential's less what the bare slabs gain in DFT. Band edges are those of the unstrained bulk crystals in HSE06, plus any spin–orbit shift from r²SCAN in VASP, lined up by the atoms' potentials in each slab's middle, and followed to the interface along any field there.", "check_against_measurements": {"summary": "The barriers were compared with published measurements on 249 pairs, whatever face was measured and with a pair's two barriers related by its measured gap, and were 0.45 eV off for electrons and 0.53 for holes (root mean square), with the largest misses on wide gaps. Their differences between two substrates under one metal beat predicting none, though for electrons only narrowly without the gaps of over 5 eV, but those between two metals on one substrate didn't: they were 0.44 eV off against 0.38, though 70% of those measured at 0.2 eV or more had the right sign. The works were compared with those of 62 pairs, mostly from liquid drops on ceramics or glass and then raised by 28% (the median by which the solid metals' calculated surface energies exceed their liquids' measured surface tensions), and were 0.76 J/m² too high on average, most of all on nitrides, SiC and diamond, and their differences were worse than predicting none (1.04 against 0.54 J/m²). The dipole is unchecked. Where two metals' barriers were calculated to differ by 0.65 eV or more, the measured difference was typically a third of that, so a ranking of metals is the calculation's, and may not hold in real contacts. The 25 electron barriers that were calculated at 0.6 eV or less, with 1.5 eV or more for holes, were 0.5 eV too low on average. About a fifth of the library was added after this comparison: most of its magnets, ordered alloys and semimetals, every crystal of over 24 atoms, and those with Pr, Nd or a noble gas. Eleven electron barriers with those metals, seven of them Cr's, were then 0.77 eV off, or 0.43 without Cr on BN, which was 2.2 eV too low. Three more were stopped unfinished.", "properties": {"electron barrier": {"bar": "missed, with an error in a change of substrate of 0.63 eV, against a bar of 0.40 and 1.31 for predicting no change", "least_change_taken_as_resolved": "0.65 eV"}, "hole barrier": {"bar": "missed, with an error in a change of substrate of 0.80 eV, against a bar of 0.40 and 1.71 for predicting no change", "least_change_taken_as_resolved": "0.8 eV"}}, "failed": {"a barrier's change between two metals on one substrate": "an error of 0.44 eV, against a bar of 0.40 and 0.38 for predicting no change", "work of separation": "an error in a change of 1.04 J/m², against a bar of 0.45 and 0.54 for predicting no change"}}, "known_limit": "Against measurements of liquid metals on crystals with a gap, this method's works of separation did worse than predicting no change. They are those of ideal, clean faces, and can be many times the measured ones, above all on diamond, SiC and nitrides. Our DFT code often warns that a k-mesh, which is shifted off Γ, lacks the crystal's symmetry. For 107 bulk crystals with that warning, the HSE06 gaps were within 0.1 eV of VASP's. Its effect on the slabs is untested.", "warnings": ["Nothing tests how far the two crystals would react in time, or whether this interface could be grown. Other faces, endings or oxygen contents can give very different values."], "caution": "Some of these results are doubtful; see the notes after them.", "substrate": {"formula": "Ca2Ga2O5", "space_group": "Ima2", "lattice_lengths_A": [14.574, 5.57, 5.346], "face": "(010)", "cells_in_the_ending": 1, "outer_planes_before_relaxing": "O₂, GaO₃ at 0.9 Å, Ca₄Ga₂ at 1.4 Å, GaO₃ at 1.8 Å (the cut goes through a plane of O₄, and leaves it partly filled, with O₂)", "on_the_relaxed_bare_face": "each element's outermost atom lies at a depth of 0.0 Å for O, 0.8 Å for Ga and 0.9 Å for Ca", "hse06_gap_eV": 4.0, "r2scan_rvv10_gap_without_spin_orbit_coupling_eV": 2.94, "spin_orbit_coupling_included": true, "bare_ionisation_energy_eV": 7.27, "bare_electron_affinity_eV": 3.26}, "film": {"formula": "TiGa3", "space_group": "I4/mmm", "lattice_lengths_A": [3.751, 3.751, 8.709], "face": "(112)", "cells_in_the_ending": 1, "outer_planes_before_relaxing": "TiGa₃, TiGa₃ at 2.3 Å", "on_the_relaxed_bare_face": "each element's outermost atom lies at a depth of 0.0 Å for Ga and 0.3 Å for Ti", "note": "The lattice lengths are the unstrained crystal's, and the bare levels the strained film's.", "bare_work_function_eV": 4.22}, "fit": "3 cells of TiGa₃(112) on 1 of Ca₂Ga₂O₅(010), with [1-10] along [001], in 77.9 Å² and 198 atoms; the film is strained by +0.8% and −4.7% in the plane and +1.3% along its normal", "values": {"electron_barrier_eV": 0.63, "hole_barrier_eV": 3.37, "work_of_separation_J_per_m2": 1.59, "shortest_distance_across_A": 1.83, "interface_dipole_eV": 0.32}, "standard_errors": {"work_of_separation_J_per_m2": 0.1, "electron_barrier_eV": 0.12, "hole_barrier_eV": 0.12, "interface_dipole_eV": 0.12, "shortest_distance_across_A": 0.05}, "definitions": {"electron_barrier_eV": "The substrate's conduction edge less the Fermi level.", "hole_barrier_eV": "The Fermi level less the substrate's valence edge.", "work_of_separation_J_per_m2": "The energy to part the interface into two relaxed slabs, with the film still strained.", "shortest_distance_across_A": "The shortest distance between an atom of the substrate and one of the film.", "interface_dipole_eV": "How far joining raises the film's levels against the substrate's, from where a common vacuum level puts them.", "standard_errors": "Rough allowances for tied endings, a field in a slab, charge in r²SCAN's bands or a semimetal's gap on the k-mesh. They aren't statistical, and leave out the method's own error."}, "search": ["the learned potential PET-MAD, with D3's dispersion, relaxed 32 placings of 3 pairs of endings, and has a work of separation of 1.54 J/m² for this one", "Ca₂Ga₂O₅ ends, before relaxing and in one cell of its face, in O₂, GaO₃ at 0.9 Å, Ca₄Ga₂ at 1.4 Å, GaO₃ at 1.8 Å (the cut goes through a plane of O₄, and leaves it partly filled, with O₂)", "TiGa₃ ends, before relaxing and in one cell of its face, in TiGa₃, TiGa₃ at 2.3 Å"], "other_endings": ["in the same DFT with Ca₂Ga₂O₅ ending in O₂, GaO₃ at 1.0 Å, Ca₄Ga₂ at 1.4 Å, GaO₃ at 1.9 Å (the cut goes through a plane of O₄, and leaves it partly filled, with O₂), which ranks 0.10 J/m² behind: electron barrier 0.73 eV, hole barrier 3.27 eV, dipole +0.11 eV and work of separation 1.54 J/m², with a bare ionisation energy of 7.38 eV for Ca₂Ga₂O₅ and Ti–O nearest across (its joined cell's furthest atom, of O, moved 1.67 Å; less sure, for a rearranged joined cell)", "in the same DFT with Ca₂Ga₂O₅ ending in O₂, GaO₃ at 1.0 Å, Ca₄Ga₂ at 1.4 Å, GaO₃ at 1.9 Å (the cut goes through a plane of O₄, and leaves it partly filled, with O₂), which ranks 0.20 J/m² behind: electron barrier 0.39 eV, hole barrier 3.62 eV, dipole +0.55 eV and work of separation 1.39 J/m², with a bare ionisation energy of 7.28 eV for Ca₂Ga₂O₅ and Ti–O nearest across (its joined cell's furthest atom, of O, moved 0.87 Å; less sure, for charge in r²SCAN's own bands and the start of a reaction or of mixing)", "another pair of endings ties with the first, in this ranking or in the potential's alone, so its values could have come first"], "bonding": "shortest distance across 1.83 Å (Ti–O, the film's atom first); contacts within 1.17 times their covalent radii and 0.7 Å of both atoms' shortest: Ti–O 3.9 per nm² at 1.83–1.96 Å, Ga–O 1.3 per nm² at 2.18 Å, Ga–Ga 2.6 per nm² at 2.46–2.66 Å, Ga–Ca 2.6 per nm² at 3.28–3.36 Å", "structure": {"cell_A": [[5.346, 0.0, 0.0], [0.0, 14.574, 0.0], [0.0, 0.0, 46.08]], "symbols": "O O O O O Ga Ca Ca Ga Ga Ca Ca Ga O O O O O O O O O O Ga Ca Ca Ga Ga Ca Ca Ga O O O O O O O O O O Ga Ca Ca Ga Ga Ca Ca Ga O O O O O O O O O O Ga Ca Ca Ga Ga Ca Ca Ga O O O O O O O O O O Ga Ca Ca Ga Ga Ca Ca Ga O O O O O O O O O O Ga Ca Ca Ga Ga Ca Ca Ga O O O O O O O O O O Ga Ca Ca Ga Ga Ca Ca Ga O O O O O Ti Ga Ga Ga Ti Ga Ga Ga Ti Ga Ga Ga Ti Ga Ga Ga Ti Ga Ga Ga Ti Ga Ga Ga Ti Ga Ga Ga Ti Ga Ga Ga Ti Ga Ga Ga Ti Ga Ga Ga Ti Ga Ga Ga Ti Ga Ga Ga Ti Ga Ga Ga Ti Ga Ga Ga Ti Ga Ga Ga Ti Ga Ga Ga Ti Ga Ga Ga Ti Ga Ga Ga", "substrate_atoms": 126, "positions_from_the_learned_potential_A": [[1.13, 7.36, 6.87], [1.13, 14.51, 6.87], [0.63, 10.93, 7.27], [3.07, 2.04, 7.5], [3.06, 5.25, 7.49], [2.34, 10.93, 7.68], [5.34, 1.58, 7.8], [5.33, 5.7, 7.79], [2.55, 0.2, 7.98], [2.55, 7.09, 7.98], [5.32, 12.91, 7.99], [5.32, 8.95, 7.99], [2.59, 3.65, 8.23], [3.02, 12.51, 8.19], [3.02, 9.34, 8.19], [0.71, 3.65, 8.58], [1.47, 6.97, 9.5], [1.47, 0.32, 9.5], [4.1, 0.16, 9.19], [4.1, 7.12, 9.19], [3.33, 3.64, 9.97], [0.27, 9.34, 10.29], [0.26, 12.52, 10.29], [5.2, 3.64, 10.29], [2.7, 8.83, 10.5], [2.71, 13.03, 10.5], [0.07, 7.3, 10.71], [0.07, 14.56, 10.71], [2.73, 5.68, 10.89], [2.73, 1.61, 10.89], [5.19, 10.93, 11.08], [0.16, 5.22, 11.11], [0.16, 2.06, 11.11], [3.31, 10.93, 11.38], [4.08, 14.36, 12.07], [4.08, 7.5, 12.07], [1.4, 7.5, 12.13], [1.4, 14.36, 12.13], [0.63, 10.93, 12.8], [2.92, 2.05, 13.1], [2.92, 5.24, 13.1], [2.5, 10.93, 13.1], [0.02, 1.56, 13.34], [0.02, 5.73, 13.34], [2.75, 0.0, 13.49], [2.75, 7.29, 13.49], [0.02, 13.01, 13.64], [0.02, 8.85, 13.64], [2.5, 3.64, 13.88], [2.92, 12.52, 13.88], [2.92, 9.34, 13.88], [0.63, 3.64, 14.18], [1.4, 7.07, 14.86], [1.4, 0.21, 14.86], [4.08, 0.21, 14.91], [4.08, 7.07, 14.91], [3.3, 3.64, 15.59], [0.25, 9.34, 15.88], [0.25, 12.52, 15.88], [5.18, 3.64, 15.89], [2.69, 8.85, 16.13], [2.69, 13.01, 16.13], [0.08, 7.29, 16.28], [0.08, 0.0, 16.28], [2.69, 5.73, 16.42], [2.69, 1.56, 16.42], [5.18, 10.93, 16.67], [0.25, 5.24, 16.67], [0.25, 2.05, 16.67], [3.3, 10.93, 16.96], [4.08, 14.36, 17.64], [4.08, 7.5, 17.64], [1.4, 7.5, 17.7], [1.4, 14.36, 17.7], [0.63, 10.93, 18.37], [2.92, 2.05, 18.67], [2.92, 5.24, 18.67], [2.5, 10.93, 18.67], [0.02, 1.56, 18.91], [0.02, 5.73, 18.91], [2.75, 0.0, 19.06], [2.75, 7.29, 19.06], [0.02, 13.01, 19.21], [0.02, 8.85, 19.21], [2.5, 3.64, 19.45], [2.92, 12.52, 19.45], [2.92, 9.34, 19.45], [0.63, 3.64, 19.75], [1.42, 7.03, 20.45], [1.39, 0.25, 20.41], [4.05, 0.23, 20.54], [4.07, 7.07, 20.53], [3.31, 3.64, 21.18], [0.27, 9.27, 21.46], [0.21, 12.54, 21.47], [5.18, 3.64, 21.44], [2.72, 8.83, 21.66], [2.73, 13.0, 21.67], [0.1, 7.22, 21.83], [0.09, 0.11, 21.84], [2.7, 5.69, 22.04], [2.7, 1.59, 22.06], [5.23, 10.9, 22.13], [0.25, 5.21, 22.27], [0.26, 2.1, 22.32], [3.38, 10.89, 22.51], [4.15, 14.52, 23.34], [4.15, 7.41, 23.31], [1.45, 7.49, 23.25], [1.48, 14.34, 23.1], [0.79, 10.88, 23.82], [2.85, 2.01, 24.43], [2.89, 5.28, 24.37], [2.63, 10.92, 24.25], [5.32, 1.68, 24.6], [0.02, 5.65, 24.5], [2.64, 14.49, 24.58], [2.73, 7.36, 24.63], [5.32, 12.9, 24.47], [0.05, 8.92, 24.56], [2.56, 3.66, 25.29], [3.05, 12.58, 24.86], [3.17, 9.31, 24.96], [0.65, 3.73, 25.49], [1.39, 7.63, 26.02], [1.06, 14.43, 25.7], [3.42, 2.22, 38.93], [0.75, 2.06, 39.21], [2.14, 14.31, 39.09], [4.71, 14.3, 39.1], [0.75, 3.52, 36.81], [3.42, 3.6, 36.75], [4.78, 1.1, 36.79], [2.06, 1.1, 36.79], [3.42, 0.02, 34.49], [0.74, 0.02, 34.49], [2.09, 2.45, 34.49], [4.74, 2.45, 34.49], [0.73, 1.37, 32.24], [3.41, 1.35, 32.23], [4.75, 3.82, 32.2], [2.06, 3.81, 32.23], [3.4, 2.72, 30.01], [0.73, 2.74, 29.98], [2.1, 0.24, 30.0], [4.74, 0.25, 29.96], [0.87, 13.86, 27.5], [3.43, 3.92, 27.54], [4.76, 1.63, 27.84], [2.1, 1.63, 27.88], [3.42, 7.08, 38.93], [0.75, 6.91, 39.21], [2.14, 4.6, 39.09], [4.71, 4.59, 39.1], [0.75, 8.37, 36.81], [3.42, 8.46, 36.75], [4.78, 5.96, 36.79], [2.06, 5.96, 36.79], [3.42, 4.87, 34.49], [0.74, 4.88, 34.49], [2.09, 7.3, 34.49], [4.74, 7.3, 34.49], [0.73, 6.24, 32.19], [3.41, 6.28, 32.2], [4.78, 8.66, 32.16], [2.06, 8.65, 32.16], [3.35, 7.58, 29.77], [0.69, 7.5, 29.83], [2.08, 5.11, 29.97], [4.69, 5.15, 29.86], [0.72, 3.94, 27.43], [3.62, 9.2, 27.23], [4.59, 6.42, 27.55], [1.96, 6.32, 27.61], [3.42, 11.94, 38.93], [0.75, 11.77, 39.21], [2.14, 9.45, 39.09], [4.71, 9.45, 39.1], [0.75, 13.23, 36.81], [3.42, 13.32, 36.75], [4.78, 10.82, 36.79], [2.06, 10.82, 36.79], [3.42, 9.73, 34.49], [0.74, 9.74, 34.49], [2.09, 12.16, 34.49], [4.74, 12.16, 34.49], [0.74, 11.08, 32.19], [3.42, 11.07, 32.19], [4.77, 13.49, 32.21], [2.07, 13.49, 32.23], [3.44, 12.42, 29.93], [0.77, 12.38, 29.86], [2.12, 9.99, 29.92], [4.78, 10.0, 29.83], [0.92, 8.84, 27.63], [3.56, 13.79, 27.47], [4.99, 11.43, 27.45], [2.19, 11.35, 27.68]], "relaxed_positions_A": [[1.13, 7.36, 6.87], [1.13, 14.51, 6.87], [0.63, 10.93, 7.27], [3.07, 2.04, 7.5], [3.06, 5.25, 7.49], [2.34, 10.93, 7.68], [5.34, 1.58, 7.8], [5.33, 5.7, 7.79], [2.55, 0.2, 7.98], [2.55, 7.09, 7.98], [5.32, 12.91, 7.99], [5.32, 8.95, 7.99], [2.59, 3.65, 8.23], [3.02, 12.51, 8.19], [3.02, 9.34, 8.19], [0.71, 3.65, 8.58], [1.47, 6.97, 9.5], [1.47, 0.32, 9.5], [4.1, 0.16, 9.19], [4.1, 7.12, 9.19], [3.33, 3.64, 9.97], [0.27, 9.34, 10.29], [0.26, 12.52, 10.29], [5.2, 3.64, 10.29], [2.7, 8.83, 10.5], [2.71, 13.03, 10.5], [0.07, 7.3, 10.71], [0.07, 14.56, 10.71], [2.73, 5.68, 10.89], [2.73, 1.61, 10.89], [5.19, 10.93, 11.08], [0.16, 5.22, 11.11], [0.16, 2.06, 11.11], [3.31, 10.93, 11.38], [4.08, 14.36, 12.07], [4.08, 7.5, 12.07], [1.4, 7.5, 12.13], [1.4, 14.36, 12.13], [0.63, 10.93, 12.8], [2.92, 2.05, 13.1], [2.92, 5.24, 13.1], [2.5, 10.93, 13.1], [0.02, 1.56, 13.34], [0.02, 5.73, 13.34], [2.75, 0.0, 13.49], [2.75, 7.29, 13.49], [0.02, 13.01, 13.64], [0.02, 8.85, 13.64], [2.5, 3.64, 13.88], [2.92, 12.52, 13.88], [2.92, 9.34, 13.88], [0.63, 3.64, 14.18], [1.4, 7.07, 14.86], [1.4, 0.21, 14.86], [4.08, 0.21, 14.91], [4.08, 7.07, 14.91], [3.3, 3.64, 15.59], [0.25, 9.34, 15.88], [0.25, 12.52, 15.88], [5.18, 3.64, 15.89], [2.69, 8.85, 16.13], [2.69, 13.01, 16.13], [0.08, 7.29, 16.28], [0.08, 0.0, 16.28], [2.69, 5.73, 16.42], [2.69, 1.56, 16.42], [5.18, 10.93, 16.67], [0.25, 5.24, 16.67], [0.25, 2.05, 16.67], [3.3, 10.93, 16.96], [4.08, 14.36, 17.64], [4.08, 7.5, 17.64], [1.4, 7.5, 17.7], [1.4, 14.36, 17.7], [0.63, 10.93, 18.37], [2.92, 2.05, 18.67], [2.92, 5.24, 18.67], [2.5, 10.93, 18.67], [0.02, 1.56, 18.91], [0.02, 5.73, 18.91], [2.75, 0.0, 19.06], [2.75, 7.29, 19.06], [0.02, 13.01, 19.21], [0.02, 8.85, 19.21], [2.5, 3.64, 19.45], [2.92, 12.52, 19.45], [2.92, 9.34, 19.45], [0.63, 3.64, 19.75], [1.42, 7.07, 20.45], [1.38, 0.24, 20.39], [4.05, 0.22, 20.51], [4.08, 7.06, 20.48], [3.33, 3.6, 21.12], [0.25, 9.25, 21.52], [0.19, 12.5, 21.38], [5.18, 3.62, 21.46], [2.68, 8.76, 21.69], [2.75, 12.98, 21.66], [0.07, 7.16, 21.83], [0.08, 0.07, 21.83], [2.69, 5.61, 22.09], [2.7, 1.58, 22.08], [5.21, 10.91, 22.12], [0.31, 5.21, 22.21], [0.26, 2.07, 22.32], [3.37, 10.84, 22.56], [4.12, 14.4, 23.26], [4.01, 7.36, 23.23], [1.36, 7.41, 23.37], [1.45, 14.24, 23.06], [0.74, 10.93, 23.81], [2.83, 1.74, 24.47], [3.28, 4.56, 23.95], [2.55, 10.93, 24.27], [5.31, 1.7, 24.61], [-0.13, 5.56, 24.45], [2.57, 14.42, 24.54], [2.67, 7.38, 24.76], [5.27, 12.9, 24.55], [-0.11, 8.93, 24.37], [2.66, 3.46, 25.24], [3.01, 12.57, 24.9], [3.01, 9.33, 25.04], [0.78, 3.73, 25.41], [0.3, 7.99, 26.29], [1.02, 14.44, 25.7], [3.47, 2.42, 39.0], [0.79, 2.26, 39.28], [2.18, 14.51, 39.15], [4.75, 14.5, 39.17], [0.79, 3.72, 36.88], [3.47, 3.8, 36.82], [4.83, 1.3, 36.86], [2.11, 1.3, 36.85], [3.46, 0.22, 34.56], [0.79, 0.22, 34.56], [2.14, 2.65, 34.56], [4.79, 2.65, 34.56], [0.79, 1.55, 32.3], [3.46, 1.55, 32.27], [4.82, 3.99, 32.29], [2.13, 4.0, 32.25], [3.49, 2.9, 30.0], [0.82, 2.91, 29.98], [2.13, 0.42, 30.05], [4.78, 0.44, 30.02], [0.85, 14.05, 27.54], [3.56, 4.0, 27.47], [4.86, 1.79, 27.86], [2.18, 1.77, 27.89], [3.47, 7.28, 39.0], [0.79, 7.11, 39.28], [2.18, 4.8, 39.15], [4.75, 4.79, 39.17], [0.79, 8.57, 36.88], [3.47, 8.66, 36.82], [4.83, 6.16, 36.86], [2.11, 6.16, 36.85], [3.46, 5.07, 34.56], [0.79, 5.08, 34.56], [2.14, 7.5, 34.56], [4.79, 7.5, 34.56], [0.79, 6.42, 32.26], [3.47, 6.47, 32.22], [4.83, 8.82, 32.24], [2.11, 8.82, 32.25], [3.5, 7.75, 29.66], [0.84, 7.61, 29.87], [2.23, 5.29, 29.89], [4.82, 5.28, 30.05], [0.88, 4.04, 27.35], [3.34, 9.44, 27.36], [4.97, 6.42, 27.65], [2.36, 6.44, 27.23], [3.47, 12.14, 39.0], [0.79, 11.97, 39.28], [2.18, 9.65, 39.15], [4.75, 9.65, 39.17], [0.79, 13.43, 36.88], [3.47, 13.52, 36.82], [4.83, 11.02, 36.86], [2.11, 11.02, 36.85], [3.46, 9.93, 34.56], [0.79, 9.94, 34.56], [2.14, 12.36, 34.56], [4.79, 12.36, 34.56], [0.78, 11.25, 32.28], [3.46, 11.24, 32.26], [4.8, 13.67, 32.28], [2.11, 13.67, 32.29], [3.43, 12.59, 29.98], [0.76, 12.58, 29.95], [2.12, 10.16, 30.0], [4.78, 10.19, 29.98], [0.68, 9.04, 27.73], [3.53, 14.01, 27.6], [4.84, 11.6, 27.62], [2.04, 11.6, 27.74]], "largest_force_eV_per_A": 0.077}, "notes_on_the_results": {"warnings": ["Ca₂Ga₂O₅'s bare levels, and so the dipole, are those of its partly filled plane, and may be far from a real surface's. So may the line-up, where the crystals hardly bond.", "The joined cell has rearranged, moving an atom of O in Ca₂Ga₂O₅ by 1.5 Å, and another search could end elsewhere.", "The crystals have begun to react or mix, and the values include that. These atoms have lost at least half of their shortest bonds to their own crystal, and are bonded to the other: 1 O of Ca₂Ga₂O₅ (from Ga to Ti)."]}, "run_times": ["structure search with the learned potential PET-MAD and D3 (198 atoms): 837 s on 16 vCPUs (AMD EPYC).", "r²SCAN+rVV10 potentials and edges of a bulk crystal in our DFT code (18 atoms): 12 s on 16 vCPUs (AMD EPYC).", "HSE06 band edges of a bulk crystal in our DFT code (18 atoms): 12 s on 60 vCPUs (AMD EPYC).", "r²SCAN+rVV10 relaxation of a slab in our DFT code, 7 runs (72 to 198 atoms): 154 to 1,680 s each on 16 vCPUs (AMD EPYC, Intel Xeon).", "r²SCAN+rVV10 single point of a slab in our DFT code, 7 runs (72 to 198 atoms): 85 to 633 s each on 16 vCPUs (Intel Xeon)."]}